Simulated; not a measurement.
{"series": "Adsorption of compounds of Al on GaN(0001), with H on three in four of the top Ga atoms", "what_changes": "the ligands", "about": "These values are gathered from the members' own records, and the series may have further members that aren't given here. A pair of members is compared in the methods that have both. The methods disagree on it if two put it in opposite orders, each by more than any stated margin, and it's otherwise too close to tell if one is within that margin. Signs are counted likewise. A percentage is null where the mean size is within the margin. Agreement between methods doesn't show that they're right.", "quantities": [{"quantity": "adsorption energy, in eV", "methods_and_checks": ["Plane-wave PAW DFT, with one adsorbate in a periodic slab's cell. A learned potential proposed the poses, r²SCAN+rVV10 relaxed the best, and the other functionals took its lowest structure, which they relaxed again on metals and left as it was elsewhere, so another form may be lower in them. Each value is for the lowest structure found in which the adsorbate stays whole, counted from the clean slab and the free adsorbate, and is negative for binding. A member that reacted in every start, or in effect in its lowest structure, is missing. Reactions weren't searched for and no barrier was calculated, so a member with no remark on a lower product may be only metastable too. Members can also differ in their cell, as each one's coverage shows, and unlike surfaces in their slab's thickness and in how fully they're ended."], "members": [{"member": "AlCl3", "note": "1.0 per nm²; Cl bonded to the surface's Ga at 2.30 Å, with 1 Al–Cl bond much stretched; counted from the monomer, though its vapour can be largely dimers; its class is unchecked against measurements; its own record has a doubt", "r²SCAN+rVV10": -2.35, "rev-vdW-DF2": -2.0, "RPBE-D3": -1.97, "HSE06-D3": -2.57, "ωB97M-V": -2.29}, {"member": "AlMe2Cl", "note": "1.0 per nm²; Cl bonded to the surface's Ga at 2.40 Å; counted from the monomer, though its vapour can be largely dimers; its class is unchecked against measurements", "r²SCAN+rVV10": -1.94, "rev-vdW-DF2": -1.55, "RPBE-D3": -1.47, "HSE06-D3": -2.08, "ωB97M-V": -1.91}, {"member": "AlMe3", "note": "1.0 per nm²; Al bonded to the surface's H at 1.71 Å; counted from the monomer, though its vapour can be largely dimers; its class is unchecked against measurements", "r²SCAN+rVV10": -1.73, "rev-vdW-DF2": -1.29, "RPBE-D3": -1.21, "HSE06-D3": -1.85, "ωB97M-V": -1.68}], "agreement": {"margin": 0.05, "all methods": {"on_each_member's_sign": {"agree": 3, "disagree": 0}, "on_each_pair's_order": {"agree": 3, "disagree": 0}}, "rev-vdW-DF2 against r²SCAN+rVV10": {"on_each_member's_sign": {"agree": 3, "disagree": 0}, "on_each_pair's_order": {"agree": 3, "disagree": 0}, "mean_difference": 0.393, "mean_absolute_difference_as_percent_of_the_mean_size": 19.6, "mean_absolute_difference_in_changes_between_members_as_percent_of_their_mean_size": 14.5}, "RPBE-D3 against r²SCAN+rVV10": {"on_each_member's_sign": {"agree": 3, "disagree": 0}, "on_each_pair's_order": {"agree": 3, "disagree": 0}, "mean_difference": 0.457, "mean_absolute_difference_as_percent_of_the_mean_size": 22.8, "mean_absolute_difference_in_changes_between_members_as_percent_of_their_mean_size": 22.6}, "HSE06-D3 against r²SCAN+rVV10": {"on_each_member's_sign": {"agree": 3, "disagree": 0}, "on_each_pair's_order": {"agree": 3, "disagree": 0}, "mean_difference": -0.16, "mean_absolute_difference_as_percent_of_the_mean_size": 8.0, "mean_absolute_difference_in_changes_between_members_as_percent_of_their_mean_size": 16.1}, "ωB97M-V against r²SCAN+rVV10": {"on_each_member's_sign": {"agree": 3, "disagree": 0}, "on_each_pair's_order": {"agree": 3, "disagree": 0}, "mean_difference": 0.0467, "mean_absolute_difference_as_percent_of_the_mean_size": 2.3, "mean_absolute_difference_in_changes_between_members_as_percent_of_their_mean_size": 4.8}}}]}